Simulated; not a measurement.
{"reaction": "Zr(N(CH3)2)4 + Si2H6 → ZrH(N(CH3)2)3 + CH3N(CH3)SiH2SiH3", "what": "Exchange of ligands in the gas: N(CH3)2 on Zr changes places with H on the Si of Si2H6.", "about": "One reaction of two uncharged molecules in the gas. The first is a precursor for atomic layer or chemical vapour deposition, a fragment of one or the product of its earlier exchanges, and the other a co-reactant, etchant, by-product or radical that it may meet. Such reactions run where doses overlap, and are only analogues of those on a surface. The reaction was listed by rule, so the same pair may react faster in another way, and its molecules may never have been made. Each is taken as a monomer, though some, such as BH3 and many of Al's, dimerise. Formulas show which atoms are joined, and no multiple bonds.", "method": {"program": "PySCF 2.15.1, in Gaussian basis sets with density fitting. Elements beyond Kr have scalar-relativistic core potentials, and lighter ones no relativity.", "search": "The learned potential OrbMol-v2 searched each molecule's shapes, conformers and spins. It sought the path from random guesses with the bonds half made, and by drawing the free molecules together, and followed each saddle down on both sides. Isomers of one complex are taken to interconvert freely.", "structures": "The lowest few forms of each molecule and the lowest path's saddles were relaxed in ωB97X-D3(BJ), in def2-TZVP with def2-SVP on C and H. So were that path's intermediates, and the reactants' complex and the deepest one where the potential binds them by over 34 kJ/mol, in one whole spin. That functional also gave the harmonic vibrations (by finite differences), the dipoles, the Mayer bond orders and the Hirshfeld charges, whose free atoms are spherical, spin-restricted Hartree–Fock ones.", "energies": "Single points on those structures in def2-TZVPD, with no counterpoise correction. ωB97M-V is the main method, and each molecule has the spin that is lowest in it. Open shells are unrestricted, and so is a singlet saddle, pair's complex or molecule with a partly filled d shell, where ωB97X-D3(BJ) finds that lower. Those states were tested for stability only in that functional, from which the others start. The d⁰ molecules of Cr, Ru and Os were tested too, unless a doubt says otherwise, but are taken as open shells only where all four functionals prefer that by 8 kJ/mol or more, since exact exchange favours it. Other singlet molecules are restricted and untested. r²SCAN has no exact exchange, and usually puts barriers too low. Spin–orbit coupling is left out, but for the levels of free O, OH and halogen atoms, which are from separate first-order PBE0 runs in our DFT code.", "thermal_terms": "Ideal gases at 1 bar, of rigid rotors with unscaled harmonic vibrations, each in one conformer. The entropy of modes under about 100 cm⁻¹ is damped by Grimme's formula. All the methods share these terms.", "rates": "Transition-state theory from the free reactants over each saddle, with Eckart's tunnelling. That is in series with their meeting, as hard spheres 5 Å across, and with the products' parting, by detailed balance with such a meeting (or for a single product, with its falling apart at kT/h). They're forward rates, in the limit of high pressure, with any complex in a steady state. An error of 10 kJ/mol changes one eightfold at 300 °C. The shared entropies' error can be tenfold too, and isn't in the spread."}, "known_errors": ["Against measurements on small molecules, ωB97M-V missed three of our five marks. Its reaction enthalpies are off by 7 kJ/mol on average (8%) in 27 cases with no transition metal, which passed, and by 20 (24%) in 14 with one, which missed. Its 16 rates of abstraction are off threefold on average, which passed. Its 12 other rates are off twentyfold, and their changes between like cases by 106%, which missed. The worst are its only two of transition metals: Ti(NMe2)4 with NH3 is ten million times too slow, for no known reason, and Fe(CO)4 with H2, which changes spin, 20,000 times too fast. Its 20 activation energies are off by 7 kJ/mol (42%), which missed. In that order CCSD(T), which lacks that Ti case, is off by 6%, 16%, elevenfold, eightfold and 21%. Four more cases have no calculated rate. Nearly all the rates are of silanes and germanes, and none is of Mo, W, Ru, Rh or Ir, nor of an exchange between centres, a silylation, an addition to an oxo or a transfer of O.", "In 47 random cases with a rate, most of them small, a separate search from other random starts gave one over ten times higher in 1 (2%), by 300,000 times, and over ten times lower in 2.", "DFT refines only the potential's lowest saddle for a stage, unless that fails. "], "molecules": {"Zr(N(CH3)2)4": {"spin": "singlet", "reacting_bonds": ["Zr–N 2.05 Å, order 0.90"], "charges_e": ["Zr +0.67"], "dipole_D": 0.02, "symmetry_number": 2}, "Si2H6": {"spin": "singlet", "reacting_bonds": ["Si–H 1.49 Å, order 0.95"], "charges_e": ["Si +0.20"], "dipole_D": 0.0, "symmetry_number": 6}, "ZrH(N(CH3)2)3": {"spin": "singlet", "reacting_bonds": ["Zr–H 1.90 Å, order 0.96"], "charges_e": ["Zr +0.57"], "dipole_D": 2.26, "symmetry_number": 3}, "CH3N(CH3)SiH2SiH3": {"spin": "singlet", "reacting_bonds": ["Si–N 1.72 Å, order 1.12"], "charges_e": ["Si +0.26"], "dipole_D": 1.26, "symmetry_number": 1}}, "reaction_enthalpy_at_298_K_kJ_mol": {"ωB97M-V": 49.5, "PW6B95-D3(BJ)": 53.4, "PBE0-D3(BJ)": 55.7, "r²SCAN-D4": 57.8, "range": "8.3 kJ/mol, 15% of their mean size", "signs": "agree"}, "of_which_zero_point_kJ_mol": 2.7, "reaction_entropy_at_298_K_J_mol_K": 14.9, "ωB97M-V_reaction_free_energy_at_1_bar_kJ_mol": {"100 °C": 43.3, "200 °C": 40.8, "300 °C": 38.2, "400 °C": 35.4}, "paths": [{"whole_spin": "singlet", "tries": 248, "path": "The lowest found. A lower one may exist.", "stages": [{"saddle_between": "the reactants' complex and the products' complex, by descents on the potential, whose saddle is like this one", "imaginary_mode_cm-1": "60i", "enthalpy_over_the_free_reactants_at_298_K_kJ_mol": {"ωB97M-V": 11.9, "PW6B95-D3(BJ)": 4.0, "PBE0-D3(BJ)": 8.5, "r²SCAN-D4": 16.0, "range": "12.0 kJ/mol, 119% of their mean size", "signs": "agree"}, "of_which_zero_point_kJ_mol": 12.8, "entropy_at_298_K_J_mol_K": -205.3, "parting": ["Zr–N 2.25 Å, order 0.42", "Si–H 1.58 Å, order 0.64"], "forming": ["Zr–H 2.19 Å, order 0.26", "Si–N 1.96 Å, order 0.64"], "other_bonds_between_the_two": ["Zr–Si 2.89 Å, order 0.24", "Zr–H 2.65 Å, order 0.13"], "charge_on_the_first_reactants_atoms_e": 0.14, "structure_Å": "Zr 0.00 0.00 0.00; C -1.54 -2.58 -0.40; H -0.48 -2.89 -0.33; H -2.10 -3.15 0.36; H -1.91 -2.90 -1.40; N -1.67 -1.15 -0.20; C -3.05 -0.71 -0.24; H -3.11 0.38 -0.08; H -3.66 -1.21 0.54; H -3.52 -0.94 -1.22; C 0.33 -1.98 2.48; H -0.12 -2.90 2.08; H -0.49 -1.33 2.83; H 0.95 -2.25 3.35; N 1.13 -1.28 1.47; C 2.21 -2.13 0.99; H 1.82 -3.04 0.50; H 2.86 -2.45 1.82; H 2.82 -1.58 0.26; C 1.39 -1.42 -2.44; H 0.76 -2.25 -2.07; H 1.11 -1.24 -3.50; H 2.44 -1.77 -2.43; N 1.21 -0.23 -1.63; C 2.01 0.88 -2.10; H 3.10 0.66 -2.06; H 1.77 1.15 -3.15; H 1.84 1.77 -1.48; C -1.20 2.15 -1.39; H -0.65 2.95 -1.91; H -1.11 1.24 -2.01; H -2.28 2.42 -1.38; N -0.70 1.91 -0.04; C -0.82 3.08 0.80; H -0.22 3.93 0.42; H -0.47 2.85 1.82; H -1.87 3.41 0.88; Si 2.10 2.40 3.47; H 1.77 3.65 2.73; H 1.25 2.41 4.71; H 3.52 2.53 3.94; Si 1.79 0.40 2.23; H 2.70 -0.45 3.10; H 0.26 0.75 2.04; H 2.36 0.80 0.90"}], "lowest_complexes_found": [{"what": "the products' complex", "enthalpy_over_the_free_reactants_at_298_K_kJ_mol": {"ωB97M-V": -4.5, "PW6B95-D3(BJ)": -11.6, "PBE0-D3(BJ)": -5.9, "r²SCAN-D4": 3.7, "range": "15.3 kJ/mol, of values near zero", "signs": "differ"}, "entropy_at_298_K_J_mol_K": -197.6, "parting": ["Zr–N 2.34 Å, order 0.34", "Si–H 1.84 Å, order 0.32"], "forming": ["Zr–H 1.99 Å, order 0.48", "Si–N 1.82 Å, order 0.83"], "other_bonds_between_the_two": ["Zr–Si 2.89 Å, order 0.24", "Zr–H 2.62 Å, order 0.12"], "charge_on_the_first_reactants_atoms_e": 0.12}]}], "rates": {"°C": [100, 200, 300, 400], "log10_rate_constant_cm3_per_molecule_and_s": {"ωB97M-V": [-18.7, -18.1, -17.7, -17.3], "PW6B95-D3(BJ)": [-17.6, -17.2, -16.9, -16.7], "PBE0-D3(BJ)": [-18.3, -17.7, -17.4, -17.0], "r²SCAN-D4": [-19.3, -18.6, -18.0, -17.6], "range": [1.7, 1.4, 1.1, 0.9]}, "ωB97M-V_log10_chance_per_collision": [-9.2, -8.7, -8.2, -7.9], "ωB97M-V_limited_at_300_°C_by": "a saddle", "ωB97M-V_tunnelling_factor_at_the_highest_saddle": [1.0, 1.0, 1.0, 1.0]}, "run_times": ["search over shapes, conformers and spins, with the learned potential OrbMol-v2, 2 runs (29 to 37 atoms): 101 to 177 s each on 16 vCPUs (AMD EPYC).", "ωB97X-D3(BJ) relaxations and vibrations, and single points in four functionals, in PySCF, 2 runs (29 to 37 atoms): 1,481 to 5,723 s each on 16 vCPUs (AMD EPYC).", "search over shapes, conformers and spins, with the learned potential OrbMol-v2, 2 runs (8 to 16 atoms): 16 to 35 s each on 4 vCPUs (AMD EPYC, Intel Xeon).", "ωB97X-D3(BJ) relaxations and vibrations, and single points in four functionals, in PySCF (8 atoms): 60 s on 4 vCPUs (AMD EPYC).", "ωB97X-D3(BJ) relaxations and vibrations, and single points in four functionals, in PySCF (16 atoms): 372 s on 8 vCPUs (AMD EPYC).", "search for a reaction's path, with the learned potential OrbMol-v2 (45 atoms): 5,645 s on 16 vCPUs (AMD EPYC).", "ωB97X-D3(BJ) saddle search and vibrations, and single points in four functionals, in PySCF (45 atoms): 16,342 s on 32 vCPUs (Intel Xeon).", "ωB97X-D3(BJ) relaxation of a complex, its vibrations, and single points in four functionals, in PySCF (45 atoms): 10,987 s on 32 vCPUs (AMD EPYC).", "search for a reaction's path, with the learned potential OrbMol-v2 (45 atoms): 6,699 s on 32 vCPUs (AMD EPYC)."]}